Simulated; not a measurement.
{"material": "P2₁3 CoSi(111) on Cmc2₁ ZrGeTe₄(010)", "family": "metals on semiconductors and insulators", "design": {"substrate": "ZrGeTe4", "film": "CoSi", "fit": 1}, "method": "One abrupt interface between two stoichiometric slabs in vacuum, at 0 K, with the film strained to the substrate. Indices are on the axes of each space group's standard setting. Each crystal was relaxed beforehand in r²SCAN+rVV10 in VASP. The learned potential PET-MAD ranked its faces and endings, and with D3 chose the arrangement, and but for magnetic metals and some other magnets set the film's thinning and inner displacements and each slab's far face, which DFT holds as they are. r²SCAN+rVV10 in our DFT code (PAW, 480 eV, dipole correction) relaxed up to 6 Å on each side of the interface, and the same atoms of each slab alone, for up to three pairs of endings. The values are those of the pair with the highest work of separation less the cost of its two cuts, which is the potential's less what the bare slabs gain in DFT. Band edges are those of the unstrained bulk crystals in HSE06, plus any spin–orbit shift from r²SCAN in VASP, lined up by the atoms' potentials in each slab's middle, and followed to the interface along any field there.", "check_against_measurements": {"summary": "The barriers were compared with published measurements on 249 pairs, whatever face was measured and with a pair's two barriers related by its measured gap, and were 0.45 eV off for electrons and 0.53 for holes (root mean square), with the largest misses on wide gaps. Their differences between two substrates under one metal beat predicting none, though for electrons only narrowly without the gaps of over 5 eV, but those between two metals on one substrate didn't: they were 0.44 eV off against 0.38, though 70% of those measured at 0.2 eV or more had the right sign. The works were compared with those of 62 pairs, mostly from liquid drops on ceramics or glass and then raised by 28% (the median by which the solid metals' calculated surface energies exceed their liquids' measured surface tensions), and were 0.76 J/m² too high on average, most of all on nitrides, SiC and diamond, and their differences were worse than predicting none (1.04 against 0.54 J/m²). The dipole is unchecked. Where two metals' barriers were calculated to differ by 0.65 eV or more, the measured difference was typically a third of that, so a ranking of metals is the calculation's, and may not hold in real contacts. The 25 electron barriers that were calculated at 0.6 eV or less, with 1.5 eV or more for holes, were 0.5 eV too low on average. About a fifth of the library was added after this comparison: most of its magnets, ordered alloys and semimetals, every crystal of over 24 atoms, and those with Pr, Nd or a noble gas. Eleven electron barriers with those metals, seven of them Cr's, were then 0.77 eV off, or 0.43 without Cr on BN, which was 2.2 eV too low. Three more were stopped unfinished.", "properties": {"electron barrier": {"bar": "missed, with an error in a change of substrate of 0.63 eV, against a bar of 0.40 and 1.31 for predicting no change", "least_change_taken_as_resolved": "0.65 eV"}, "hole barrier": {"bar": "missed, with an error in a change of substrate of 0.80 eV, against a bar of 0.40 and 1.71 for predicting no change", "least_change_taken_as_resolved": "0.8 eV"}}, "failed": {"a barrier's change between two metals on one substrate": "an error of 0.44 eV, against a bar of 0.40 and 0.38 for predicting no change", "work of separation": "an error in a change of 1.04 J/m², against a bar of 0.45 and 0.54 for predicting no change"}}, "known_limit": "Against measurements of liquid metals on crystals with a gap, this method's works of separation did worse than predicting no change. They are those of ideal, clean faces, and can be many times the measured ones, above all on diamond, SiC and nitrides. Our DFT code often warns that a k-mesh, which is shifted off Γ, lacks the crystal's symmetry. For 107 bulk crystals with that warning, the HSE06 gaps were within 0.1 eV of VASP's. Its effect on the slabs is untested.", "warnings": ["Spin–orbit coupling may close or invert ZrGeTe₄'s gap, which these edges don't allow for, so they may be out by a few tenths of an eV.", "Nothing tests how far the two crystals would react in time, or whether this interface could be grown. Other faces, endings or oxygen contents can give very different values."], "caution": "Some of these results are doubtful; see the notes after them.", "substrate": {"formula": "ZrGeTe4", "space_group": "Cmc2_1", "lattice_lengths_A": [3.995, 16.255, 11.091], "face": "(010)", "cells_in_the_ending": 1, "outer_planes_before_relaxing": "Te, Te at 1.3 Å, Te at 1.7 Å, Zr at 2.2 Å", "on_the_relaxed_bare_face": "each element's outermost atom lies at a depth of 0.0 Å for Te, 2.2 Å for Zr and 3.4 Å for Ge", "hse06_gap_eV": 0.64, "r2scan_rvv10_gap_without_spin_orbit_coupling_eV": 0.45, "spin_orbit_coupling_included": true, "bare_ionisation_energy_eV": 4.76, "bare_electron_affinity_eV": 4.12}, "film": {"formula": "CoSi", "space_group": "P2_13", "lattice_lengths_A": [4.376, 4.376, 4.376], "face": "(111)", "cells_in_the_ending": 1, "outer_planes_before_relaxing": "Co₃, Si₃ at 0.8 Å, CoSi at 1.6 Å, Co₃ at 2.5 Å", "on_the_relaxed_bare_face": "each element's outermost atom lies at a depth of 0.0 Å for Co and 0.4 Å for Si", "note": "The lattice lengths are the unstrained crystal's, and the bare levels the strained film's.", "bare_work_function_eV": 4.91}, "fit": "4 cells of CoSi(111) on 3 of ZrGeTe₄(010), with [1-21] along [001], in 132.9 Å² and 268 atoms; the film is strained by +3.5% and −3.2% in the plane and +0.1% along its normal", "values": {"electron_barrier_eV": 0.33, "hole_barrier_eV": 0.31, "work_of_separation_J_per_m2": 1.2, "shortest_distance_across_A": 2.42, "interface_dipole_eV": 0.46}, "standard_errors": {}, "definitions": {"electron_barrier_eV": "The substrate's conduction edge less the Fermi level.", "hole_barrier_eV": "The Fermi level less the substrate's valence edge.", "work_of_separation_J_per_m2": "The energy to part the interface into two relaxed slabs, with the film still strained.", "shortest_distance_across_A": "The shortest distance between an atom of the substrate and one of the film.", "interface_dipole_eV": "How far joining raises the film's levels against the substrate's, from where a common vacuum level puts them."}, "search": ["the learned potential PET-MAD, with D3's dispersion, relaxed 32 placings of 2 pairs of endings, and has a work of separation of 1.49 J/m² for this one", "ZrGeTe₄ ends, before relaxing and in one cell of its face, in Te, Te at 1.3 Å, Te at 1.7 Å, Zr at 2.2 Å", "CoSi ends, before relaxing and in one cell of its face, in Co₃, Si₃ at 0.8 Å, CoSi at 1.6 Å, Co₃ at 2.5 Å", "CoSi is chiral, and the search may have laid it in either hand"], "other_endings": ["in the same DFT with CoSi ending in Si, Co₃ at 0.8 Å, Si₃ at 1.6 Å, CoSi at 2.4 Å, which ranks 0.22 J/m² behind: electron barrier 0.36 eV, hole barrier 0.27 eV, dipole +0.62 eV and work of separation 0.86 J/m², with a bare work function of 5.10 eV for CoSi and Co–Te nearest across (its joined cell's furthest atom, of Te, moved 0.88 Å)"], "bonding": "shortest distance across 2.42 Å (Co–Te, the film's atom first); contacts within 1.17 times their covalent radii and 0.7 Å of both atoms' shortest: Co–Te 14.3 per nm² at 2.42–2.81 Å, Si–Te 1.5 per nm² at 2.77–2.88 Å, Co–Zr 2.3 per nm² at 3.08–3.44 Å", "structure": {"cell_A": [[0.0, 11.091, 0.0], [-11.985, 0.0, 0.0], [0.0, 0.0, 50.4]], "symbols": "Te Te Te Zr Te Ge Ge Te Zr Te Te Te Te Te Te Zr Te Ge Ge Te Zr Te Te Te Te Te Te Zr Te Ge Ge Te Zr Te Te Te Te Te Te Zr Te Ge Ge Te Zr Te Te Te Te Te Te Zr Te Ge Ge Te Zr Te Te Te Te Te Te Zr Te Ge Ge Te Zr Te Te Te Te Te Te Zr Te Ge Ge Te Zr Te Te Te Te Te Te Zr Te Ge Ge Te Zr Te Te Te Te Te Te Zr Te Ge Ge Te Zr Te Te Te Si Co Si Si Si Co Co Co Si Co Si Si Si Co Co Co Si Co Si Si Si Co Co Co Si Co Si Si Si Co Co Co Si Co Si Si Si Co Co Co Si Co Si Si Si Co Co Co Si Co Si Si Si Co Co Co Si Co Si Si Si Co Co Co Si Co Si Si Si Co Co Co Si Co Si Si Si Co Co Co Si Co Si Si Si Co Co Co Si Co Si Si Si Co Co Co Si Co Si Si Si Co Co Co Si Co Si Si Si Co Co Co Si Co Si Si Si Co Co Co Si Co Si Si Si Co Co Co Si Co Si Si Si Co Co Co Si Co Si Si Si Co Co Co Si Co Si Si Si Co Co Co Si Co Si Si Si Co Co Co", "substrate_atoms": 108, "positions_from_the_learned_potential_A": [[-3.99, 10.73, 6.93], [-3.99, 2.08, 8.16], [-6.0, 8.04, 8.52], [-5.99, 0.02, 9.05], [-5.99, 4.7, 10.17], [-4.0, 7.69, 10.28], [-5.99, 2.13, 10.97], [-3.99, 10.26, 11.08], [-4.0, 5.55, 12.19], [-4.0, 2.52, 12.71], [-5.99, 7.61, 13.04], [-5.99, 5.22, 14.38], [-5.99, 10.76, 14.97], [-5.99, 2.07, 16.3], [-7.99, 8.07, 16.63], [-4.0, 0.01, 17.15], [-7.99, 4.7, 18.29], [-5.99, 7.66, 18.38], [-7.99, 2.12, 19.09], [-5.99, 10.24, 19.19], [-5.99, 5.55, 20.32], [-5.99, 2.52, 20.84], [-4.0, 7.61, 21.17], [-4.0, 5.22, 22.5], [-4.0, 10.76, 23.1], [-4.0, 2.07, 24.43], [-5.99, 8.07, 24.76], [-5.99, 11.05, 25.26], [-6.04, 4.67, 26.71], [-4.0, 7.68, 26.5], [-6.37, 2.05, 27.13], [-3.95, 10.23, 27.23], [-3.86, 5.65, 28.45], [-5.2, 0.6, 29.84], [-6.05, 7.46, 29.43], [-5.49, 4.19, 30.42], [-11.98, 10.73, 6.93], [-11.98, 2.08, 8.16], [-2.0, 8.04, 8.52], [-2.0, 0.02, 9.05], [-2.0, 4.7, 10.17], [-0.0, 7.69, 10.28], [-2.0, 2.13, 10.97], [-11.98, 10.26, 11.08], [-0.0, 5.55, 12.19], [-0.0, 2.52, 12.71], [-2.0, 7.61, 13.04], [-2.0, 5.22, 14.38], [-2.0, 10.76, 14.97], [-2.0, 2.07, 16.3], [-4.0, 8.07, 16.63], [-0.0, 0.01, 17.15], [-4.0, 4.7, 18.29], [-2.0, 7.66, 18.38], [-4.0, 2.12, 19.09], [-2.0, 10.24, 19.19], [-2.0, 5.55, 20.32], [-2.0, 2.52, 20.84], [-0.0, 7.61, 21.17], [-0.0, 5.22, 22.5], [-0.0, 10.76, 23.1], [-0.0, 2.07, 24.43], [-2.0, 8.07, 24.76], [-2.01, 0.01, 25.22], [-2.01, 4.74, 26.22], [-11.98, 7.62, 26.44], [-1.1, 2.25, 27.1], [-0.03, 10.17, 27.15], [-0.17, 5.6, 28.33], [-11.19, 0.54, 29.9], [-1.89, 7.59, 29.49], [-2.22, 3.61, 29.44], [-7.98, 10.73, 6.93], [-7.99, 2.08, 8.16], [-9.99, 8.04, 8.52], [-9.99, 0.02, 9.05], [-9.99, 4.7, 10.17], [-7.99, 7.69, 10.28], [-9.99, 2.13, 10.97], [-7.99, 10.26, 11.08], [-7.99, 5.55, 12.19], [-7.99, 2.52, 12.71], [-9.99, 7.61, 13.04], [-9.99, 5.22, 14.38], [-9.99, 10.76, 14.97], [-9.99, 2.07, 16.3], [-11.99, 8.07, 16.63], [-7.99, 0.01, 17.15], [-11.99, 4.7, 18.29], [-9.99, 7.66, 18.38], [-11.99, 2.12, 19.09], [-9.99, 10.24, 19.19], [-9.99, 5.55, 20.32], [-9.99, 2.52, 20.84], [-7.99, 7.61, 21.17], [-7.99, 5.22, 22.5], [-7.99, 10.76, 23.1], [-7.99, 2.07, 24.43], [-9.99, 8.07, 24.76], [-9.98, 11.08, 25.23], [-9.96, 4.79, 26.54], [-8.01, 7.69, 26.69], [-10.43, 2.21, 27.08], [-8.02, 10.29, 27.32], [-8.08, 5.49, 28.89], [-8.31, 2.47, 28.87], [-9.97, 7.6, 29.28], [-11.01, 4.19, 30.48], [-5.26, 7.9, 43.47], [-2.21, 6.12, 43.0], [-1.67, 8.23, 42.53], [-4.26, 5.53, 42.52], [-0.75, 4.53, 42.51], [-5.88, 9.36, 41.73], [-6.03, 6.64, 41.7], [-3.75, 7.89, 41.74], [-2.23, 6.12, 40.87], [-2.21, 9.82, 40.65], [-4.64, 6.45, 39.96], [-4.28, 9.23, 39.96], [-6.71, 8.19, 39.95], [-2.85, 7.59, 39.18], [-3.09, 4.81, 39.2], [-0.72, 5.98, 39.18], [-2.23, 9.82, 38.38], [-5.21, 7.98, 38.15], [-1.65, 4.61, 37.45], [-1.29, 7.38, 37.44], [-3.71, 6.35, 37.44], [-5.85, 5.75, 36.67], [-3.09, 8.5, 36.7], [-6.71, 9.68, 36.69], [-5.23, 7.98, 35.86], [-2.21, 6.13, 35.61], [-1.65, 8.31, 34.91], [-4.28, 5.55, 34.9], [-0.71, 4.52, 34.92], [-5.86, 9.42, 34.16], [-6.09, 6.67, 34.17], [-3.72, 7.86, 34.18], [-2.22, 6.08, 33.31], [-5.22, 4.29, 33.12], [-4.65, 6.48, 32.38], [-4.2, 9.24, 32.29], [-6.77, 8.29, 32.29], [-2.84, 7.53, 31.77], [-3.12, 4.7, 31.63], [-0.72, 6.06, 31.63], [-11.25, 7.9, 43.47], [-8.2, 6.12, 43.0], [-7.66, 8.23, 42.53], [-10.25, 5.53, 42.52], [-6.74, 4.53, 42.51], [-11.88, 9.36, 41.73], [-0.04, 6.64, 41.7], [-9.74, 7.89, 41.74], [-8.22, 6.12, 40.87], [-8.2, 9.82, 40.65], [-10.63, 6.45, 39.96], [-10.28, 9.23, 39.96], [-0.72, 8.19, 39.95], [-8.84, 7.59, 39.18], [-9.08, 4.81, 39.2], [-6.72, 5.98, 39.18], [-8.22, 9.82, 38.38], [-11.2, 7.98, 38.15], [-7.64, 4.61, 37.45], [-7.28, 7.38, 37.44], [-9.7, 6.35, 37.44], [-11.84, 5.75, 36.68], [-9.08, 8.5, 36.7], [-0.72, 9.68, 36.69], [-11.22, 7.98, 35.87], [-8.2, 6.14, 35.62], [-7.65, 8.32, 34.91], [-10.27, 5.55, 34.91], [-6.7, 4.52, 34.91], [-11.85, 9.42, 34.19], [-0.09, 6.67, 34.19], [-9.71, 7.86, 34.17], [-8.21, 6.17, 33.33], [-11.21, 4.3, 33.15], [-10.67, 6.49, 32.4], [-10.21, 9.25, 32.29], [-0.71, 8.28, 32.34], [-8.93, 7.53, 31.65], [-9.04, 4.8, 31.8], [-6.71, 6.1, 31.61], [-8.25, 2.36, 43.47], [-5.21, 0.57, 43.0], [-4.66, 2.69, 42.53], [-7.26, 11.07, 42.52], [-3.74, 10.07, 42.51], [-8.88, 3.82, 41.73], [-9.03, 1.1, 41.7], [-6.75, 2.34, 41.74], [-5.22, 0.58, 40.87], [-5.2, 4.27, 40.65], [-7.63, 0.9, 39.96], [-7.28, 3.69, 39.96], [-9.71, 2.65, 39.95], [-5.85, 2.04, 39.18], [-6.09, 10.35, 39.2], [-3.72, 0.43, 39.18], [-5.23, 4.27, 38.38], [-8.2, 2.43, 38.15], [-4.64, 10.16, 37.45], [-4.28, 1.84, 37.44], [-6.71, 0.81, 37.44], [-8.84, 0.19, 36.69], [-6.08, 2.97, 36.7], [-9.71, 4.15, 36.7], [-8.22, 2.44, 35.9], [-5.2, 0.58, 35.66], [-4.65, 2.77, 34.93], [-7.27, 11.06, 34.92], [-3.71, 10.05, 34.91], [-8.85, 3.9, 34.24], [-9.06, 1.1, 34.26], [-6.72, 2.3, 34.21], [-5.24, 0.59, 33.43], [-8.2, 9.84, 33.1], [-7.66, 0.88, 32.37], [-7.31, 3.66, 32.43], [-9.64, 2.64, 32.48], [-5.84, 2.06, 31.77], [-6.03, 10.4, 31.78], [-3.76, 0.5, 31.81], [-2.26, 2.36, 43.47], [-11.2, 0.57, 43.0], [-10.65, 2.69, 42.53], [-1.26, 11.07, 42.52], [-9.74, 10.07, 42.51], [-2.89, 3.82, 41.73], [-3.04, 1.1, 41.7], [-0.75, 2.34, 41.74], [-11.22, 0.58, 40.87], [-11.2, 4.27, 40.65], [-1.64, 0.9, 39.96], [-1.29, 3.69, 39.96], [-3.72, 2.65, 39.95], [-11.84, 2.04, 39.18], [-0.09, 10.35, 39.2], [-9.71, 0.43, 39.18], [-11.22, 4.27, 38.38], [-2.21, 2.43, 38.15], [-10.63, 10.16, 37.45], [-10.27, 1.84, 37.44], [-0.71, 0.81, 37.44], [-2.85, 0.19, 36.69], [-0.1, 2.96, 36.71], [-3.72, 4.15, 36.68], [-2.23, 2.44, 35.88], [-11.2, 0.58, 35.67], [-10.65, 2.77, 34.95], [-1.28, 11.07, 34.92], [-9.7, 10.05, 34.91], [-2.86, 3.9, 34.17], [-3.08, 1.11, 34.24], [-0.73, 2.32, 34.19], [-11.24, 0.61, 33.45], [-2.2, 9.84, 33.12], [-1.68, 0.9, 32.36], [-1.29, 3.71, 32.38], [-3.69, 2.63, 32.44], [-11.81, 2.08, 31.76], [-0.05, 10.41, 31.82], [-9.74, 0.49, 31.86]], "relaxed_positions_A": [[-3.99, 10.73, 6.93], [-3.99, 2.08, 8.16], [-6.0, 8.04, 8.52], [-5.99, 0.02, 9.05], [-5.99, 4.7, 10.17], [-4.0, 7.69, 10.28], [-5.99, 2.13, 10.97], [-3.99, 10.26, 11.08], [-4.0, 5.55, 12.19], [-4.0, 2.52, 12.71], [-5.99, 7.61, 13.04], [-5.99, 5.22, 14.38], [-5.99, 10.76, 14.97], [-5.99, 2.07, 16.3], [-7.99, 8.07, 16.63], [-4.0, 0.01, 17.15], [-7.99, 4.7, 18.29], [-5.99, 7.66, 18.38], [-7.99, 2.12, 19.09], [-5.99, 10.24, 19.19], [-5.99, 5.55, 20.32], [-5.99, 2.52, 20.84], [-4.0, 7.61, 21.17], [-4.0, 5.22, 22.5], [-4.0, 10.76, 23.1], [-4.0, 2.07, 24.43], [-5.99, 8.07, 24.76], [-5.98, 11.06, 25.28], [-6.06, 4.66, 26.73], [-3.99, 7.65, 26.49], [-6.35, 2.04, 27.2], [-3.95, 10.21, 27.24], [-3.86, 5.59, 28.47], [-5.2, 0.6, 29.86], [-6.04, 7.44, 29.43], [-5.49, 4.16, 30.45], [-11.98, 10.73, 6.93], [-11.98, 2.08, 8.16], [-2.0, 8.04, 8.52], [-2.0, 0.02, 9.05], [-2.0, 4.7, 10.17], [-0.0, 7.69, 10.28], [-2.0, 2.13, 10.97], [-11.98, 10.26, 11.08], [0.0, 5.55, 12.19], [0.0, 2.52, 12.71], [-2.0, 7.61, 13.04], [-2.0, 5.22, 14.38], [-2.0, 10.76, 14.97], [-2.0, 2.07, 16.3], [-4.0, 8.07, 16.63], [0.0, 0.01, 17.15], [-4.0, 4.7, 18.29], [-2.0, 7.66, 18.38], [-4.0, 2.12, 19.09], [-2.0, 10.24, 19.19], [-2.0, 5.55, 20.32], [-2.0, 2.52, 20.84], [0.0, 7.61, 21.17], [0.0, 5.22, 22.5], [0.0, 10.76, 23.1], [0.0, 2.07, 24.43], [-2.0, 8.07, 24.76], [-2.01, 0.01, 25.25], [-2.06, 4.7, 26.23], [-11.98, 7.62, 26.44], [-1.14, 2.25, 27.16], [-0.03, 10.17, 27.15], [-0.17, 5.51, 28.3], [-11.24, 0.5, 29.93], [-1.86, 7.51, 29.5], [-2.2, 3.58, 29.48], [-7.98, 10.73, 6.93], [-7.99, 2.08, 8.16], [-9.99, 8.04, 8.52], [-9.99, 0.02, 9.05], [-9.99, 4.7, 10.17], [-7.99, 7.69, 10.28], [-9.99, 2.13, 10.97], [-7.99, 10.26, 11.08], [-7.99, 5.55, 12.19], [-7.99, 2.52, 12.71], [-9.99, 7.61, 13.04], [-9.99, 5.22, 14.38], [-9.99, 10.76, 14.97], [-9.99, 2.07, 16.3], [-11.99, 8.07, 16.63], [-7.99, 0.01, 17.15], [-11.99, 4.7, 18.29], [-9.99, 7.66, 18.38], [-11.99, 2.12, 19.09], [-9.99, 10.24, 19.19], [-9.99, 5.55, 20.32], [-9.99, 2.52, 20.84], [-7.99, 7.61, 21.17], [-7.99, 5.22, 22.5], [-7.99, 10.76, 23.1], [-7.99, 2.07, 24.43], [-9.99, 8.07, 24.76], [-9.98, 11.08, 25.24], [-9.96, 4.77, 26.51], [-8.01, 7.62, 26.67], [-10.38, 2.2, 27.11], [-8.02, 10.26, 27.3], [-8.11, 5.49, 28.9], [-8.31, 2.44, 28.93], [-9.98, 7.59, 29.3], [-11.0, 4.19, 30.48], [-5.26, 7.91, 43.55], [-2.22, 6.12, 43.07], [-1.67, 8.24, 42.61], [-4.26, 5.53, 42.6], [-0.75, 4.53, 42.58], [-5.89, 9.37, 41.81], [-6.04, 6.65, 41.77], [-3.75, 7.89, 41.81], [-2.23, 6.13, 40.95], [-2.21, 9.82, 40.73], [-4.64, 6.45, 40.03], [-4.29, 9.24, 40.04], [-6.72, 8.2, 40.02], [-2.86, 7.59, 39.25], [-3.1, 4.81, 39.27], [-0.73, 5.98, 39.25], [-2.24, 9.82, 38.45], [-5.21, 7.98, 38.22], [-1.65, 4.61, 37.52], [-1.29, 7.39, 37.51], [-3.72, 6.36, 37.51], [-5.85, 5.76, 36.73], [-3.11, 8.51, 36.75], [-6.71, 9.67, 36.74], [-5.24, 7.97, 35.91], [-2.22, 6.14, 35.67], [-1.67, 8.31, 34.97], [-4.29, 5.55, 34.96], [-0.72, 4.52, 34.98], [-5.87, 9.43, 34.19], [-6.08, 6.69, 34.19], [-3.73, 7.86, 34.19], [-2.23, 6.09, 33.37], [-5.23, 4.3, 33.16], [-4.66, 6.45, 32.39], [-4.21, 9.25, 32.33], [-6.78, 8.27, 32.35], [-2.85, 7.53, 31.78], [-3.11, 4.71, 31.65], [-0.75, 6.07, 31.64], [-11.25, 7.91, 43.55], [-8.21, 6.12, 43.07], [-7.66, 8.24, 42.61], [-10.26, 5.53, 42.6], [-6.74, 4.53, 42.58], [-11.88, 9.37, 41.81], [-0.05, 6.65, 41.77], [-9.75, 7.89, 41.81], [-8.23, 6.13, 40.95], [-8.21, 9.82, 40.73], [-10.63, 6.45, 40.03], [-10.28, 9.24, 40.04], [-0.73, 8.2, 40.02], [-8.85, 7.59, 39.25], [-9.09, 4.81, 39.27], [-6.72, 5.98, 39.25], [-8.23, 9.82, 38.45], [-11.2, 7.98, 38.22], [-7.64, 4.61, 37.52], [-7.28, 7.39, 37.51], [-9.71, 6.36, 37.51], [-11.84, 5.76, 36.73], [-9.09, 8.52, 36.75], [-0.73, 9.67, 36.74], [-11.22, 7.98, 35.92], [-8.21, 6.15, 35.68], [-7.66, 8.31, 34.96], [-10.27, 5.56, 34.96], [-6.71, 4.53, 34.97], [-11.87, 9.43, 34.24], [-0.1, 6.68, 34.21], [-9.73, 7.87, 34.19], [-8.2, 6.17, 33.37], [-11.21, 4.31, 33.19], [-10.68, 6.48, 32.43], [-10.21, 9.26, 32.32], [-0.72, 8.28, 32.4], [-8.95, 7.52, 31.67], [-9.04, 4.81, 31.8], [-6.72, 6.1, 31.58], [-8.26, 2.36, 43.55], [-5.21, 0.57, 43.07], [-4.67, 2.69, 42.61], [-7.26, 11.08, 42.6], [-3.75, 10.08, 42.58], [-8.89, 3.82, 41.81], [-9.04, 1.1, 41.77], [-6.75, 2.34, 41.81], [-5.23, 0.58, 40.95], [-5.21, 4.27, 40.73], [-7.64, 0.9, 40.03], [-7.28, 3.69, 40.04], [-9.72, 2.65, 40.02], [-5.85, 2.04, 39.25], [-6.09, 10.36, 39.27], [-3.72, 0.44, 39.25], [-5.23, 4.28, 38.45], [-8.21, 2.43, 38.22], [-4.65, 10.16, 37.52], [-4.29, 1.84, 37.51], [-6.71, 0.81, 37.51], [-8.84, 0.2, 36.75], [-6.09, 2.98, 36.77], [-9.72, 4.14, 36.75], [-8.22, 2.44, 35.95], [-5.21, 0.59, 35.74], [-4.66, 2.78, 34.99], [-7.27, 11.07, 34.98], [-3.73, 10.05, 34.97], [-8.85, 3.91, 34.27], [-9.08, 1.1, 34.31], [-6.73, 2.29, 34.25], [-5.24, 0.58, 33.49], [-8.22, 9.84, 33.13], [-7.66, 0.88, 32.44], [-7.31, 3.69, 32.48], [-9.66, 2.66, 32.53], [-5.86, 2.04, 31.8], [-6.03, 10.4, 31.82], [-3.76, 0.52, 31.85], [-2.27, 2.36, 43.55], [-11.21, 0.57, 43.07], [-10.66, 2.69, 42.61], [-1.27, 11.08, 42.6], [-9.74, 10.08, 42.58], [-2.89, 3.82, 41.81], [-3.04, 1.1, 41.77], [-0.76, 2.34, 41.81], [-11.22, 0.58, 40.95], [-11.2, 4.27, 40.73], [-1.64, 0.9, 40.03], [-1.29, 3.69, 40.04], [-3.72, 2.65, 40.02], [-11.85, 2.04, 39.25], [-0.1, 10.36, 39.27], [-9.72, 0.44, 39.25], [-11.22, 4.28, 38.45], [-2.22, 2.43, 38.22], [-10.64, 10.16, 37.52], [-10.28, 1.84, 37.51], [-0.72, 0.81, 37.51], [-2.85, 0.2, 36.74], [-0.11, 2.98, 36.77], [-3.72, 4.14, 36.73], [-2.24, 2.45, 35.94], [-11.2, 0.59, 35.74], [-10.65, 2.78, 35.0], [-1.28, 11.08, 34.98], [-9.72, 10.05, 34.97], [-2.85, 3.91, 34.2], [-3.09, 1.1, 34.29], [-0.74, 2.32, 34.23], [-11.24, 0.61, 33.5], [-2.22, 9.84, 33.15], [-1.68, 0.9, 32.43], [-1.27, 3.72, 32.44], [-3.72, 2.64, 32.49], [-11.82, 2.07, 31.77], [-0.05, 10.4, 31.89], [-9.75, 0.52, 31.88]], "largest_force_eV_per_A": 0.017}, "notes_on_the_results": {"warnings": ["The joined cell has rearranged, moving an atom of Te in ZrGeTe₄ by 2.4 Å, and another search could end elsewhere.", "The crystals have begun to react or mix, and the values include that. These atoms have lost at least half of their shortest bonds to their own crystal, and are bonded to the other: 2 Te of ZrGeTe₄ (from Ge to Co)."]}, "run_times": ["structure search with the learned potential PET-MAD and D3 (268 atoms): 704 s on 16 vCPUs (AMD EPYC).", "r²SCAN+rVV10 potentials and edges of a bulk crystal in our DFT code (12 atoms): 12 s on 16 vCPUs (AMD EPYC).", "HSE06 band edges of a bulk crystal in our DFT code (12 atoms): 29 s on 16 vCPUs (AMD EPYC).", "r²SCAN+rVV10 relaxation of a slab in our DFT code, 5 runs (108 to 268 atoms): 317 to 1,781 s each on 16 vCPUs (Intel Xeon).", "r²SCAN+rVV10 single point of a slab in our DFT code, 2 runs (268 atoms): 979 to 1,103 s each on 60 vCPUs (Intel Xeon).", "r²SCAN+rVV10 single point of a slab in our DFT code, 3 runs (108 to 160 atoms): 339 to 918 s each on 16 vCPUs (AMD EPYC, Intel Xeon)."]}